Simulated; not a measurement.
{"material": "Amm2 BaTiO₃(100) on P6₃/mmc K₃P(0001)", "family": "junctions of semiconductors and insulators", "design": {"substrate": "K3P", "film": "BaTiO3 Amm2", "fit": 1}, "method": "One abrupt interface between two stoichiometric slabs in vacuum, at 0 K, with the film strained to the substrate. Indices are on the axes of each space group's standard setting. Each crystal was relaxed beforehand in r²SCAN+rVV10 in VASP. The learned potential PET-MAD ranked its faces and endings, and with D3 chose the arrangement, and but for magnetic metals and some other magnets set the film's thinning and inner displacements and each slab's far face, which DFT holds as they are. r²SCAN+rVV10 in our DFT code (PAW, 480 eV, dipole correction) relaxed up to 6 Å on each side of the interface, and the same atoms of each slab alone, for up to three pairs of endings. The values are those of the pair with the highest work of separation less the cost of its two cuts, which is the potential's less what the bare slabs gain in DFT. Band edges are those of the unstrained bulk crystals in HSE06, plus any spin–orbit shift from r²SCAN in VASP, lined up by the atoms' potentials in each slab's middle, and followed to the interface along any field there.", "check_against_measurements": {"summary": "The valence offsets were compared with published measurements on 103 pairs, whatever face was measured, and the conduction offsets on 40, many of them derived from measured gaps. They were 0.91 and 0.93 eV off (root mean square). Half of the valence offsets were within 0.38 eV, but 19 missed by over 1 eV, and the worst by 3.9 eV. Sorted afterwards, those with a face that is said to be made neutral by a partly filled plane, or with a warning of a field, did no better than predicting no change, and those with a gap of over 6 eV were about 1.2 eV off. The work and the dipole are unchecked. About a fifth of the library was added after this comparison: most of its magnets, ordered alloys and semimetals, every crystal of over 24 atoms, and those with Pr, Nd or a noble gas.", "properties": {"valence offset": {"bar": "missed, with a mean error in a change of 0.92 eV, against a bar of 0.35 and 1.76 for predicting no change", "least_change_taken_as_resolved": "0.95 eV"}, "conduction offset": {"bar": "missed, with a mean error in a change of 0.70 eV, against a bar of 0.35 and 1.42 for predicting no change", "least_change_taken_as_resolved": "0.95 eV"}}}, "warnings": ["Nothing tests how far the two crystals would react in time, or whether this interface could be grown. Other faces, endings or oxygen contents can give very different values."], "caution": "Some of these results are doubtful; see the notes after them.", "substrate": {"formula": "K3P", "space_group": "P6_3/mmc", "lattice_lengths_A": [5.642, 5.642, 9.967], "face": "(0001)", "cells_in_the_ending": 1, "outer_planes_before_relaxing": "K, KP at 1.7 Å", "on_the_relaxed_bare_face": "each element's outermost atom lies at a depth of 0.0 Å for K and 1.7 Å for P", "hse06_gap_eV": 0.87, "r2scan_rvv10_gap_without_spin_orbit_coupling_eV": 0.59, "spin_orbit_coupling_included": false, "bare_ionisation_energy_eV": 2.48, "bare_electron_affinity_eV": 1.6}, "film": {"formula": "BaTiO3", "space_group": "Amm2", "lattice_lengths_A": [3.972, 5.668, 5.683], "face": "(100)", "cells_in_the_ending": 1, "outer_planes_before_relaxing": "TiO₂, BaO at 2.0 Å", "on_the_relaxed_bare_face": "each element's outermost atom lies at a depth of 0.0 Å for O, 0.1 Å for Ti and 1.9 Å for Ba", "note": "The lattice lengths are the unstrained crystal's, and the bare levels the strained film's.", "hse06_gap_eV": 3.52, "r2scan_rvv10_gap_without_spin_orbit_coupling_eV": 2.44, "spin_orbit_coupling_included": true, "bare_ionisation_energy_eV": 7.43, "bare_electron_affinity_eV": 3.91}, "fit": "5 cells of BaTiO₃(100) on 3 of K₃P(0001), with [010] along [11-20], in 82.7 Å² and 185 atoms; the film is strained by +3.2% and −0.5% in the plane and −0.6% along its normal", "values": {"valence_offset_eV": -3.08, "conduction_offset_eV": -0.44, "work_of_separation_J_per_m2": 1.09, "shortest_distance_across_A": 2.38, "interface_dipole_eV": 1.87, "alignment": "staggered (type II), with the lower conduction edge in BaTiO₃ and the higher valence edge in K₃P"}, "standard_errors": {"valence_offset_eV": 0.2, "conduction_offset_eV": 0.2, "interface_dipole_eV": 0.2}, "definitions": {"valence_offset_eV": "The film's valence edge less the substrate's.", "conduction_offset_eV": "The film's conduction edge less the substrate's.", "work_of_separation_J_per_m2": "The energy to part the interface into two relaxed slabs, with the film still strained.", "shortest_distance_across_A": "The shortest distance between an atom of the substrate and one of the film.", "interface_dipole_eV": "How far joining raises the film's levels against the substrate's, from where a common vacuum level puts them.", "standard_errors": "Rough allowances for tied endings, a field in a slab, charge in r²SCAN's bands or a semimetal's gap on the k-mesh. They aren't statistical, and leave out the method's own error."}, "search": ["the learned potential PET-MAD, with D3's dispersion, relaxed 32 placings of 2 pairs of endings, and has a work of separation of 1.14 J/m² for this one", "K₃P ends, before relaxing and in one cell of its face, in K, KP at 1.7 Å", "BaTiO₃ ends, before relaxing and in one cell of its face, in TiO₂, BaO at 2.0 Å"], "other_endings": ["in the same DFT with BaTiO₃ ending in BaO, TiO₂ at 2.0 Å, which ranks 0.74 J/m² behind: valence offset −2.05 eV, conduction offset +0.59 eV, dipole −0.49 eV and work of separation 0.35 J/m², with a bare ionisation energy of 4.03 eV for BaTiO₃ and O–K nearest across (its joined cell's furthest atom, of K, moved 0.94 Å; less sure, for a field in a slab)"], "bonding": "shortest distance across 2.38 Å (Ti–P, the film's atom first); contacts within 1.17 times their covalent radii and 0.7 Å of both atoms' shortest: Ti–P 1.2 per nm² at 2.38 Å, O–K 24.2 per nm² at 2.62–3.01 Å, Ti–K 1.2 per nm² at 3.41 Å", "structure": {"cell_A": [[5.642, 0.0, 0.0], [-2.821, 14.658, 0.0], [0.0, 0.0, 57.6]], "symbols": "K K P K K K P K K K P K K K P K K K P K K K P K K K P K K K P K K K P K K K P K K K P K K K P K K K P K K K P K K K P K Ba O Ti O O Ba O Ti O O Ba O Ti O O Ba O Ti O O Ba O Ti O O Ba O Ti O O Ba O Ti O O Ba O Ti O O Ba O Ti O O Ba O Ti O O Ba O Ti O O Ba O Ti O O Ba O Ti O O Ba O Ti O O Ba O Ti O O Ba O Ti O O Ba O Ti O O Ba O Ti O O Ba O Ti O O Ba O Ti O O Ba O Ti O O Ba O Ti O O Ba O Ti O O Ba O Ti O O Ba O Ti O O", "substrate_atoms": 60, "positions_from_the_learned_potential_A": [[0.01, 3.26, 7.12], [-2.81, 14.66, 8.87], [2.82, 1.62, 8.88], [-0.0, 3.26, 10.58], [2.82, 1.63, 12.21], [0.0, 0.0, 13.89], [0.0, 3.26, 13.89], [2.82, 1.63, 15.57], [0.0, 3.26, 17.19], [0.0, 0.0, 18.87], [2.82, 1.63, 18.87], [0.0, 3.26, 20.56], [2.82, 1.63, 22.17], [0.0, 0.0, 23.86], [0.0, 3.26, 23.86], [2.82, 1.63, 25.54], [0.17, 2.83, 27.38], [0.96, 14.33, 30.77], [3.09, 1.79, 28.63], [0.72, 2.44, 30.7], [2.83, 8.14, 7.12], [2.83, 4.88, 8.87], [-0.0, 6.5, 8.88], [2.82, 8.14, 10.58], [0.0, 6.51, 12.21], [2.82, 4.89, 13.89], [2.82, 8.14, 13.89], [0.0, 6.51, 15.57], [2.82, 8.14, 17.19], [2.82, 4.89, 18.87], [0.0, 6.51, 18.87], [2.82, 8.14, 20.56], [0.0, 6.51, 22.17], [2.82, 4.89, 23.86], [2.82, 8.14, 23.86], [0.0, 6.51, 25.54], [2.74, 8.3, 27.9], [3.06, 4.79, 27.67], [0.3, 6.04, 28.62], [3.54, 5.22, 30.79], [0.01, 13.03, 7.12], [0.01, 9.77, 8.87], [2.82, 11.39, 8.88], [-0.0, 13.03, 10.58], [2.82, 11.4, 12.21], [0.0, 9.77, 13.89], [0.0, 13.03, 13.89], [2.82, 11.4, 15.57], [0.0, 13.03, 17.19], [0.0, 9.77, 18.87], [2.82, 11.4, 18.87], [0.0, 13.03, 20.56], [2.82, 11.4, 22.17], [0.0, 9.77, 23.86], [0.0, 13.03, 23.86], [2.82, 11.4, 25.54], [-0.09, 13.33, 27.63], [0.6, 8.18, 30.84], [0.99, 11.23, 29.88], [-1.85, 11.09, 30.85], [-2.05, 11.29, 50.42], [3.59, 8.19, 50.48], [3.59, 8.4, 48.6], [2.21, 9.68, 48.58], [-0.67, 9.68, 48.58], [-2.05, 11.27, 46.57], [3.59, 8.21, 46.58], [3.59, 8.44, 44.62], [2.21, 9.65, 44.62], [-0.7, 9.67, 44.62], [-2.05, 11.27, 42.65], [3.59, 8.21, 42.65], [3.59, 8.44, 40.67], [2.21, 9.65, 40.67], [-0.7, 9.67, 40.67], [-2.05, 11.27, 38.7], [3.59, 8.21, 38.7], [3.55, 8.43, 36.79], [2.2, 9.65, 36.73], [-0.72, 9.63, 36.7], [-1.98, 11.24, 34.64], [3.49, 8.17, 34.75], [3.39, 8.33, 32.93], [2.12, 9.64, 32.7], [-0.86, 9.39, 32.62], [0.77, 8.36, 50.42], [0.77, 5.26, 50.48], [0.77, 5.47, 48.6], [-0.61, 6.75, 48.58], [2.15, 6.75, 48.58], [0.77, 8.34, 46.57], [0.77, 5.27, 46.58], [0.77, 5.5, 44.62], [-0.61, 6.72, 44.62], [2.12, 6.73, 44.62], [0.77, 8.33, 42.65], [0.77, 5.28, 42.65], [0.77, 5.5, 40.67], [-0.61, 6.72, 40.67], [2.12, 6.73, 40.67], [0.77, 8.33, 38.7], [0.77, 5.28, 38.7], [0.74, 5.48, 36.8], [-0.62, 6.69, 36.7], [2.11, 6.69, 36.72], [0.67, 8.41, 34.7], [0.75, 5.24, 34.71], [0.69, 5.41, 32.9], [-0.67, 6.56, 32.71], [2.09, 6.67, 32.64], [3.59, 5.43, 50.42], [3.59, 2.33, 50.48], [3.59, 2.54, 48.6], [2.21, 3.82, 48.58], [-0.67, 3.82, 48.58], [3.59, 5.4, 46.57], [3.59, 2.34, 46.58], [3.59, 2.57, 44.62], [2.21, 3.78, 44.62], [-0.7, 3.8, 44.62], [3.59, 5.4, 42.65], [3.59, 2.35, 42.65], [3.59, 2.57, 40.67], [2.21, 3.78, 40.67], [-0.7, 3.8, 40.67], [3.59, 5.4, 38.7], [3.59, 2.35, 38.7], [3.58, 2.51, 36.8], [2.22, 3.76, 36.71], [-0.68, 3.77, 36.71], [3.55, 5.36, 34.75], [3.61, 2.35, 34.7], [3.54, 2.5, 32.88], [2.22, 3.73, 32.68], [-0.66, 3.72, 32.65], [0.77, 2.5, 50.42], [-2.05, 14.06, 50.48], [-2.05, 14.27, 48.6], [5.03, 0.89, 48.58], [2.15, 0.89, 48.58], [0.77, 2.47, 46.57], [-2.05, 14.07, 46.58], [-2.05, 14.3, 44.62], [5.03, 0.85, 44.62], [2.12, 0.87, 44.62], [0.77, 2.47, 42.65], [-2.05, 14.07, 42.65], [-2.05, 14.3, 40.67], [5.03, 0.85, 40.67], [2.12, 0.87, 40.67], [0.77, 2.47, 38.7], [-2.05, 14.07, 38.7], [-2.02, 14.24, 36.81], [5.07, 0.85, 36.69], [2.17, 0.87, 36.71], [0.76, 2.41, 34.74], [-1.95, 14.09, 34.7], [-1.93, 14.23, 32.9], [5.2, 0.81, 32.66], [2.3, 0.87, 32.66], [0.77, 14.22, 50.42], [0.77, 11.13, 50.48], [0.77, 11.34, 48.6], [-0.61, 12.62, 48.58], [2.15, 12.62, 48.58], [0.77, 14.2, 46.57], [0.77, 11.14, 46.58], [0.77, 11.37, 44.62], [-0.61, 12.58, 44.62], [2.12, 12.6, 44.62], [0.77, 14.2, 42.65], [0.77, 11.14, 42.65], [0.77, 11.37, 40.67], [-0.61, 12.58, 40.67], [2.12, 12.6, 40.67], [0.77, 14.2, 38.7], [0.77, 11.14, 38.7], [0.8, 11.38, 36.67], [-0.61, 12.65, 36.72], [2.2, 12.64, 36.7], [0.85, 14.1, 34.69], [0.79, 11.16, 34.84], [1.0, 11.46, 32.28], [-0.47, 12.64, 32.61], [2.38, 12.67, 32.6]], "relaxed_positions_A": [[0.01, 3.26, 7.12], [-2.81, 14.66, 8.87], [2.82, 1.62, 8.88], [-0.0, 3.26, 10.58], [2.82, 1.63, 12.21], [0.0, 0.0, 13.89], [0.0, 3.26, 13.89], [2.82, 1.63, 15.57], [0.0, 3.26, 17.19], [0.0, 0.0, 18.87], [2.82, 1.63, 18.87], [0.0, 3.26, 20.56], [2.82, 1.63, 22.17], [0.0, 0.0, 23.86], [0.0, 3.26, 23.86], [2.82, 1.63, 25.54], [0.22, 2.83, 27.38], [0.92, 14.3, 30.78], [3.15, 1.84, 28.71], [0.68, 2.45, 30.68], [2.83, 8.14, 7.12], [2.83, 4.88, 8.87], [-0.0, 6.5, 8.88], [2.82, 8.14, 10.58], [0.0, 6.51, 12.21], [2.82, 4.89, 13.89], [2.82, 8.14, 13.89], [0.0, 6.51, 15.57], [2.82, 8.14, 17.19], [2.82, 4.89, 18.87], [0.0, 6.51, 18.87], [2.82, 8.14, 20.56], [0.0, 6.51, 22.17], [2.82, 4.89, 23.86], [2.82, 8.14, 23.86], [0.0, 6.51, 25.54], [2.6, 8.31, 27.8], [3.11, 4.82, 27.61], [0.35, 5.96, 28.69], [3.48, 5.19, 30.75], [0.01, 13.03, 7.12], [0.01, 9.77, 8.87], [2.82, 11.39, 8.88], [-0.0, 13.03, 10.58], [2.82, 11.4, 12.21], [0.0, 9.77, 13.89], [0.0, 13.03, 13.89], [2.82, 11.4, 15.57], [0.0, 13.03, 17.19], [0.0, 9.77, 18.87], [2.82, 11.4, 18.87], [0.0, 13.03, 20.56], [2.82, 11.4, 22.17], [0.0, 9.77, 23.86], [0.0, 13.03, 23.86], [2.82, 11.4, 25.54], [0.07, 13.38, 27.58], [0.61, 8.18, 30.83], [0.94, 11.21, 29.92], [-1.89, 11.14, 30.82], [-2.06, 11.28, 50.39], [3.58, 8.19, 50.45], [3.58, 8.4, 48.57], [2.19, 9.67, 48.55], [-0.68, 9.68, 48.55], [-2.06, 11.26, 46.54], [3.58, 8.2, 46.55], [3.58, 8.43, 44.59], [2.19, 9.64, 44.59], [-0.71, 9.66, 44.59], [-2.06, 11.26, 42.62], [3.58, 8.2, 42.62], [3.58, 8.43, 40.64], [2.19, 9.64, 40.64], [-0.71, 9.66, 40.64], [-2.06, 11.26, 38.67], [3.58, 8.2, 38.67], [3.54, 8.42, 36.75], [2.18, 9.64, 36.71], [-0.73, 9.63, 36.68], [-2.0, 11.24, 34.61], [3.49, 8.17, 34.73], [3.42, 8.32, 32.91], [2.12, 9.61, 32.68], [-0.85, 9.42, 32.62], [0.76, 8.35, 50.39], [0.75, 5.25, 50.45], [0.76, 5.46, 48.57], [-0.63, 6.74, 48.55], [2.14, 6.74, 48.55], [0.76, 8.33, 46.54], [0.76, 5.27, 46.55], [0.76, 5.49, 44.59], [-0.63, 6.71, 44.59], [2.11, 6.73, 44.59], [0.76, 8.33, 42.62], [0.76, 5.27, 42.62], [0.76, 5.49, 40.64], [-0.63, 6.71, 40.64], [2.11, 6.73, 40.64], [0.76, 8.33, 38.67], [0.76, 5.27, 38.67], [0.73, 5.47, 36.74], [-0.64, 6.7, 36.68], [2.1, 6.7, 36.69], [0.67, 8.39, 34.68], [0.73, 5.24, 34.68], [0.66, 5.43, 32.85], [-0.71, 6.6, 32.7], [2.07, 6.67, 32.64], [3.58, 5.42, 50.39], [3.58, 2.32, 50.45], [3.58, 2.53, 48.57], [2.19, 3.81, 48.55], [-0.68, 3.81, 48.55], [3.58, 5.39, 46.54], [3.58, 2.33, 46.55], [3.58, 2.56, 44.59], [2.19, 3.78, 44.59], [-0.71, 3.79, 44.59], [3.58, 5.39, 42.62], [3.58, 2.34, 42.62], [3.58, 2.56, 40.64], [2.19, 3.78, 40.64], [-0.71, 3.79, 40.64], [3.58, 5.39, 38.67], [3.58, 2.34, 38.67], [3.57, 2.52, 36.74], [2.2, 3.76, 36.68], [-0.69, 3.78, 36.68], [3.52, 5.34, 34.71], [3.59, 2.33, 34.68], [3.54, 2.5, 32.84], [2.2, 3.71, 32.67], [-0.69, 3.74, 32.65], [0.76, 2.49, 50.39], [-2.07, 14.05, 50.45], [-2.07, 14.26, 48.57], [5.02, 0.88, 48.55], [2.14, 0.88, 48.55], [0.76, 2.46, 46.54], [-2.07, 14.06, 46.55], [-2.06, 14.29, 44.59], [5.01, 0.84, 44.59], [2.11, 0.86, 44.59], [0.76, 2.46, 42.62], [-2.06, 14.06, 42.62], [-2.06, 14.29, 40.64], [5.01, 0.84, 40.64], [2.11, 0.86, 40.64], [0.76, 2.46, 38.67], [-2.06, 14.06, 38.67], [-2.03, 14.25, 36.76], [5.05, 0.85, 36.67], [2.16, 0.86, 36.69], [0.75, 2.42, 34.68], [-1.98, 14.08, 34.69], [-1.95, 14.22, 32.88], [5.17, 0.8, 32.66], [2.26, 0.84, 32.68], [0.76, 14.22, 50.39], [0.75, 11.12, 50.45], [0.76, 11.33, 48.57], [-0.63, 12.61, 48.55], [2.14, 12.61, 48.55], [0.76, 14.19, 46.54], [0.76, 11.13, 46.55], [0.76, 11.36, 44.59], [-0.63, 12.57, 44.59], [2.11, 12.59, 44.59], [0.76, 14.19, 42.62], [0.76, 11.13, 42.62], [0.76, 11.36, 40.64], [-0.63, 12.57, 40.64], [2.11, 12.59, 40.64], [0.76, 14.19, 38.67], [0.76, 11.13, 38.67], [0.79, 11.38, 36.63], [-0.62, 12.63, 36.69], [2.18, 12.62, 36.68], [0.83, 14.1, 34.65], [0.78, 11.15, 34.8], [0.94, 11.43, 32.28], [-0.52, 12.64, 32.61], [2.33, 12.65, 32.6]], "largest_force_eV_per_A": 0.03}, "notes_on_the_results": {"warnings": ["The slab of BaTiO₃ carries a field, by which its levels are put 0.30 eV lower at the interface than in its middle. The values are less sure for that.", "In the slab of BaTiO₃, the elements' potentials have shifted from the bulk's by amounts that differ by 0.39 eV, and their mean places its edges.", "In r²SCAN's narrower gaps the two crystals' bands overlap, so charge that passes between them may make the offsets too small.", "The joined cell has rearranged, moving an atom of K in K₃P by 3.0 Å, and another search could end elsewhere."]}, "run_times": ["structure search with the learned potential PET-MAD and D3 (185 atoms): 465 s on 16 vCPUs (AMD EPYC).", "r²SCAN+rVV10 potentials and edges of a bulk crystal in our DFT code, 2 runs (5 to 8 atoms): 7 to 17 s each on 16 vCPUs (AMD EPYC, Intel Xeon).", "HSE06 band edges of a bulk crystal in our DFT code, 2 runs (5 to 8 atoms): 8 to 19 s each on 16 vCPUs (AMD EPYC, Intel Xeon).", "r²SCAN+rVV10 relaxation of a slab in our DFT code (185 atoms): 9,818 s on 16 vCPUs (Intel Xeon).", "r²SCAN+rVV10 single point of a slab in our DFT code (185 atoms): 2,823 s on 16 vCPUs (Intel Xeon).", "r²SCAN+rVV10 relaxation of a slab in our DFT code, 4 runs (60 to 185 atoms): 43 to 1,293 s each on 16 vCPUs (Intel Xeon).", "r²SCAN+rVV10 single point of a slab in our DFT code, 4 runs (60 to 185 atoms): 31 to 917 s each on 16 vCPUs (AMD EPYC, Intel Xeon)."]}